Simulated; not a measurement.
{"formula": "CaRhGe3", "space_group": "I4mm", "property": "Bader charges", "method": {"name": "r²SCAN, with Bader's analysis of the density", "program": "our DFT code", "known_error": "In our tests on over 100 crystals, our DFT code's and VASP's mean charges of an element differed by 0.01 e in the median, and by about 0.3 e at most, in perchlorates, where our DFT code's match a calculation with all the electrons."}, "notes": ["Sites are numbered by element in the order of the structure's list, and are given only where an element's atoms differ by 0.05 e or more.", "A Bader charge is not an oxidation state: in a salt it's usually smaller, and in an alloy it also counts how the atoms share the space.", "Our own script averages the atoms' charges, and gives any maximum of the density on a bond between two like atoms of a non-metal or metalloid to those atoms.", "Electrons between the atoms, as in an electride, count as an atom's unless the density has a maximum there."], "values": {"mean_charges_e": {"Ca": 1.43, "Rh": -0.94, "Ge": -0.16}, "charges_of_unlike_sites_e": {"Ge1": -0.35, "Ge2": -0.07}, "mean_basin_volumes_Å3": {"Ca": 14.1, "Rh": 21.8, "Ge": 20.2}}, "structure": {"cell": {"a": 4.38, "c": 10.051}, "sites": [["Ca", "2a", 0, 0, 0], ["Rh", "2a", 0, 0, 0.3514], ["Ge", "2a", 0, 0, 0.5878], ["Ge", "4b", 0, 0.5, 0.2451]], "relaxed_in": "r²SCAN", "starting_structure": "a guess, made by putting other elements into another crystal's structure, and relaxing or resizing it with learned potentials"}, "ground_state": {"method": "r²SCAN", "program": "our DFT code", "energy_above_hull_meV_per_atom": 37, "magnetic_order": "none"}, "run_times": {"this_property": ["Our DFT code, r²SCAN single point with Bader charges (5 atoms, 972 k-points): 18 s on 4 vCPUs (AMD EPYC)."]}}